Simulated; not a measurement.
{"formula": "Ra2Cu2US5", "space_group": "C2/m", "property": "magnetic ordering temperature, exchange couplings and magnons", "method": {"name": "r²SCAN fit to collinear orders' energies, with a classical Monte Carlo", "program": "The DFT code and UppASD 6.0.2", "known_error": "Our tests had too few crystals with such spins to give its error."}, "notes": ["These values belong to the calculated collinear order, which may well not be the real one, and another order would have others.", "The couplings are from the energies of collinear orders, with the relaxed crystal held. 14 runs were made, in cells of up to 40 atoms. The k-meshes have 24 to 60 points.", "The Curie–Weiss temperature is much rougher than an ordering temperature, and can have the wrong sign where couplings compete.", "With the same couplings, quantum spins S would have mean-field and Curie–Weiss temperatures (S + 1)/S times as large as these classical ones.", "The remaining notes are on the crystal's structure and ground state.", "Nearly all the compounds of Ra from which the hull is built are copies of like elements' compounds, so a missing competing phase is likelier than usual.", "A partly filled 5f shell has several states in r²SCAN, and a calculation can end in one that is up to 0.1 eV per atom above the lowest, with another gap and another ranking of the magnetic orders.", "The ground state's moments on uranium are the spins alone, without the orbital moments that spin–orbit coupling brings. The real moments on uranium, and their order, may be quite different, or they may vanish.", "r²SCAN puts the filled 5f levels of uranium too high and the empty ones too low, so the real gap may be much wider than r²SCAN's.", "r²SCAN can choose the wrong magnetic order, or give one to a crystal that really has none."], "caution": "Some of these results are doubtful; see the notes after them.", "values": {"neel_temperature_K": null}, "structure": {"cell": {"a": 13.974, "b": 4.131, "c": 9.428, "beta": 115.67}, "sites": [["Ra", "4i", 0.1783, 0, 0.6995], ["Cu", "4i", 0.4508, 0, 0.7043], ["U", "2a", 0, 0, 0], ["S", "2d", 0, 0.5, 0.5], ["S", "4i", 0.1376, 0, 0.3047], ["S", "4i", 0.3917, 0, 0.0639]], "relaxed_in": "r²SCAN", "starting_structure": "a guess, made by putting other elements into another crystal's structure, with its cell estimated from like compounds, by learned potentials and a fit to DFT's volumes"}, "ground_state": {"method": "r²SCAN", "program": "dft", "energy_above_hull_meV_per_atom": 0, "magnetic_order": "antiferromagnetic", "kind_of_order_is_decided_in_this_method": false}, "notes_on_the_results": {"notes": ["Because of the f moments of U, none of the figures below is given as a value.", "They are fitted to E = −Σ J e·e over pairs of unit vectors, so a positive J favours parallel spins. There are 4 couplings, out to 9.2 Å, which take in those of longer bonds. Of the couplings, 3 are too small to tell from none, and taken as none. The fit misses the energies by 0.09 meV per spin, where those energies span 12 meV per spin. The spins are U 2.0 μB, by the orders' net moments. Spin–orbit coupling is left out, and the functional describes the f moments of U badly, so what follows may be far from the truth.", "The chief couplings in meV, each with the first atom's number of such neighbours: U–U +6.16 (2 at 4.13 Å).", "All of one atom's couplings add up to: U +12.3 meV.", "In the model this order is stable against every small turn, so no spiral, canting or other order lies lower.", "In a classical Monte Carlo (UppASD) it orders at 1.00 K, against 48 K in mean field. Its couplings of over a twentieth of the strongest join the spins only into chains. The Monte Carlo's figure then rests on what little holds the order together, and on the shape of the sample that was simulated, so it isn't given as a value. Whether and where the real crystal orders would also depend on quantum fluctuations and on the anisotropy, which is left out. The Curie–Weiss temperature is +48 K for these classical spins.", "Magnons, by UppASD's linear spin-wave theory without anisotropy: their band is 25 meV wide, and a softer mode lies below the long waves, so no speed is given for them."]}, "run_times": {"this_property": ["r²SCAN single point, 14 runs (spin-polarised): from 69 s (20 atoms, 48 k-points) to 12 min (40 atoms, 24 k-points) on 16 vCPUs (Intel Xeon), summing to 56 min.", "UppASD, classical Heisenberg Monte Carlo temperature scan with the model's ground state and spin waves (2 spins and 2 couplings per cell, supercells of some thousands of spins): 30 s on 16 vCPUs (AMD EPYC).", "Together these used 15 vCPU-hours."]}}